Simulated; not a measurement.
{"property": "nucleation of a metal on a surface: a small cluster, flat against heaped", "metal": "Sb", "atoms": 3, "substrate": "bare TiN(111), ending in Ti", "series": ["Sb clusters on bare TiN(111), ending in Ti, by the number of atoms", "Clusters of 3 atoms on bare TiN(111), ending in Ti, by the metal", "Clusters of 3 Sb atoms, by the substrate"], "slab": "The slab was cut from the bulk crystal, with 7 atomic layers, of which 4 are Ti. The lowest 3 are held at the bulk's places. A held layer of O covers its back. Its cell has 96 atoms. This slab's lowest state is magnetic in r²SCAN+rVV10, and more weakly so in RPBE, which wasn't checked against a measurement.", "method": "Plane-wave PAW DFT, with a dipole correction, a 3×3 k-mesh and 0.15 eV of Gaussian smearing, from which the energies are extrapolated to none. PBEsol (cutoff 510 eV) chose the structures. r²SCAN+rVV10 (570 eV) and RPBE (510 eV) relaxed those again wherever they give a value, with no wider search. All are on r²SCAN+rVV10's lattice. In the DFT code each final energy had a search for lower electronic states with collinear spins, which doesn't try every magnetic order. There is no spin–orbit, zero-point or thermal term, and no vibrations were calculated. The free atom is in each method's lowest state, which needn't be the real atom's.", "search": "The learned potentials PET-MAD-S v1.6.0 and PET-OMat-S v1.0.0 (with D3) and a third one relaxed 370 random, grown and altered starts, and any that split or came within 4.3 Å of its periodic image was dropped. PBEsol at 450 eV on a 2×2 k-mesh shifted off Γ began to relax 13 of their low structures, and went on with 5, of which 2 had the full settings. A potential also chose some of the relaxations' steps, but every structure here ends on DFT's own forces (at most 0.06 eV/Å, or 0.08 in the other relaxed methods).", "definitions": "A cluster is heaped if an atom sits on top of others, or stands over 1.2 Å above one and clearly further from the slab, so an upright one counts. Any other is called flat, and can be tilted, puckered or even three-dimensional. Either may be a saddle. One under which a bond of the slab has parted counts apart, as reacted. Reactions, alloying and defects weren't searched for. But for their difference, the energies are of the lower of flat and heaped, and a positive binding is a gain.", "known_errors": "This method missed our own marks against measurements. In r²SCAN+rVV10, dimers' binding on metals had a median error of 47% (0.09 eV; always guessing the measured median gives 34%), too strong in 6 of 14, with the right sign in 10 of 11 changes over 0.1 eV. Lone atoms' binding, nearly all on metals, had a median error of 26% (0.53 eV; always guessing the measured median gives 15%), too strong in 21 of 26, with the right sign in 48 of 62 changes over 0.1 eV. Whether the flat cluster of six is the lower gave the observed wetting in 50 of 59 pairs, and wrongly said 'wets' in 9 and 'does not wet' in 0, while guessing that metals alone are wetted gets 50. No nitride, silica or passivated face was among these. A search of twice the effort from another seed, on 25 random pairs of this sort, ended over 0.1 eV lower for 8 of 129 structures and as much higher for 1 (by at most 1.2 eV, or 11% of that one's binding against free atoms). It found 6 forms that the first hadn't, and missed 3. With a denser mesh (and a metal one layer thicker) or a wider sheet, the binding per atom of 12 clusters of four against free atoms moved by at most 0.09 eV (2%). Heaped less flat moved by at most 0.11 eV (10% of its mean size), but for one case whose new search missed the lowest heap, by 2.0 eV.", "doubts": ["Some of these results are doubtful; see the notes after them."], "energies_eV": {"binding per atom, against lone adatoms": {"PBEsol": 0.06, "r²SCAN+rVV10": 0.02, "RPBE": 0.03}, "binding of the last atom, against a lone adatom": {"PBEsol": 0.13, "r²SCAN+rVV10": 0.06, "RPBE": 0.08}, "binding per atom, against free atoms": {"PBEsol": 5.1, "r²SCAN+rVV10": 4.85, "RPBE": 4.19}}, "agreement_on_the_sign": {"binding per atom, against lone adatoms": "too close to tell, as a value is within 0.04 eV of zero"}, "forms_not_found": {"heaped": "Of the heaped structures that PBEsol followed, 4 became flat."}, "structures_in_PBEsol": {"surface_cell_ang": [[10.35, 0.0], [-5.17, 8.96]], "flat": {"shape": "planar", "raised_atoms": 0, "distances_between_neighbours_ang": [3.41, 3.42], "each_atom's_nearest_in_the_slab_ang": ["Ti 2.77, Ti 2.78, Ti 2.81", "Ti 2.77, Ti 2.83, Ti 2.83", "Ti 2.77, Ti 2.78, Ti 2.81"], "heights_over_the_clean_slab's_highest_atom_but_H_ang": [2.18, 2.2, 2.18], "largest_move_of_a_slab_atom_but_H_ang": 0.08, "bader_charge_e": -2.31, "atoms'_Hirshfeld_moments_muB": [0.0, 0.0, 0.0], "moment_of_the_cell_muB": 0.1, "work_function_eV": 4.96, "binding_within_the_cluster_lifted_off_and_frozen_eV": 2.5, "binding_of_that_frozen_cluster_to_the_slab_eV": 12.82, "distance_to_its_periodic_image_ang": 6.1, "atoms_from_its_middle_ang": ["Sb 2.81 0.93 -0.01", "Sb -0.60 1.04 0.01", "Sb -2.21 -1.97 -0.01"], "nearest_slab_atoms_ang": ["Ti -1.41 -0.51 -2.22", "Ti -1.42 2.45 -2.23", "Ti 1.14 0.97 -2.22", "Ti 3.73 -0.53 -2.18", "Ti -1.41 -3.50 -2.18", "Ti 3.74 2.45 -2.18", "Ti -4.00 -2.01 -2.18", "N -0.57 0.99 -3.35"]}}, "lone_adatom": {"binding_against_the_free_atom_eV": {"PBEsol": 5.04, "r²SCAN+rVV10": 4.82, "RPBE": 4.16}, "in_PBEsol": {"each_atom's_nearest_in_the_slab_ang": ["Ti 2.77, Ti 2.77, Ti 2.77"], "heights_over_the_clean_slab's_highest_atom_but_H_ang": [2.16], "largest_move_of_a_slab_atom_but_H_ang": 0.03, "bader_charge_e": -0.93, "atoms'_Hirshfeld_moments_muB": [0.0], "moment_of_the_cell_muB": 4.7, "work_function_eV": 4.78}}, "free_atom's_unpaired_electrons": {"PBEsol": 3.0, "r²SCAN+rVV10": 3.0, "RPBE": 3.0}, "clean_slab_in_PBEsol": {"work_function_eV": 4.6}, "other_runs": "Those of the lone adatom, the clean slab and the other references are in this pair's record of two atoms, and each smaller cluster's in its own.", "notes_on_the_results": {"doubts": ["Under the flat cluster, the slab's own moment changed by -7 μB in PBEsol.", "The program questioned the state or energy of the lone adatom in RPBE (unconfirmed_state).", "The clean slab is magnetic in PBEsol, r²SCAN+rVV10 and RPBE, which may be an artefact, and the energies there include whatever of that magnetism the metal quenches."]}, "run_times": ["relaxations with a learned potential, and not DFT, 3 runs (99 atoms): 1 to 17 s each on one shared H100.", "search for a cluster's structures on the learned potential PET-MAD-S v1.6.0 (99 atoms): 350 s on 8 vCPUs (Intel Xeon).", "search for a cluster's structures on the learned potential PET-OMat-S v1.0.0 (99 atoms): 365 s on 8 vCPUs (AMD EPYC).", "PBEsol points of a first look at a cluster, in the DFT code, 4 runs (99 atoms): 131 to 279 s each on 16 vCPUs (AMD EPYC, AMD EPYC 9755, Intel Xeon).", "PBEsol points of a first look at a cluster (first steps chosen on PET-MAD-S v1.6.0, corrected to them), in the DFT code, 4 runs (99 atoms): 133 to 501 s each on 16 vCPUs (AMD EPYC, Intel Xeon).", "PBEsol points of a first look at a cluster (first steps chosen on PET-OMat-S v1.0.0, corrected to them), in the DFT code, 5 runs (99 atoms): 183 to 283 s each on 16 vCPUs (AMD EPYC 9755, Intel Xeon 6975P-C).", "PBEsol points that relax a cluster, in the DFT code, 2 runs (99 atoms): 64 to 126 s each on 16 vCPUs (AMD EPYC, Intel Xeon).", "PBEsol points that relax a cluster (first steps chosen on PET-MAD-S v1.6.0, corrected to them), in the DFT code (99 atoms): 1,142 s on 16 vCPUs (Intel Xeon).", "PBEsol points that relax a cluster, with the search for lower states (first steps chosen on PET-OMat-S v1.0.0, corrected to them), in the DFT code (99 atoms): 652 s on 32 vCPUs (AMD EPYC 9755).", "PBEsol points that relax a cluster, with the search for lower states (first steps chosen on PET-MAD-S v1.6.0, corrected to them), in the DFT code (99 atoms): 514 s on 32 vCPUs (AMD EPYC).", "r²SCAN+rVV10 points that relax a cluster, with the search for lower states (first steps chosen on PET-OMat-S v1.0.0, corrected to them), in the DFT code (99 atoms): 986 s on 32 vCPUs (Intel Xeon).", "RPBE points that relax a cluster, with the search for lower states (first steps chosen on PET-OMat-S v1.0.0, corrected to them), in the DFT code (99 atoms): 611 s on 32 vCPUs (AMD EPYC).", "PBEsol single points of a cluster lifted off its slab, with the search for lower states, in the DFT code (3 atoms): 21 s on 8 vCPUs (AMD EPYC 9755)."]}